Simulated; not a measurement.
{"material": "amorphous Si₇₈Sc₂₂ oxynitride with 9% N", "family": "silicate, aluminate and oxynitride glasses", "design": {"Al": 0, "Mg": 0, "Sr": 0, "La": 0, "Y": 0, "Sc": 22, "Ta": 0, "Ti": 0, "nitrogen": 9}, "nominal_atomic_percent": {"Si": 27.77, "Sc": 7.83, "O": 58.6, "N": 5.8}, "method": "One small cell of this glass, which a learned potential quenched from the melt. r²SCAN in the DFT code relaxed the atoms without spin, in a cell whose volume the potential had set, and HSE06 was run on the result. A gap lies between a cell's highest filled and lowest empty levels at Γ, so tail and defect states count. The formation energy is from the elements' crystals and O₂ and N₂ molecules, with no correction. The quench is many orders of magnitude faster than any real melt's, and the glass has no hydrogen or pores, so a deposited film may be denser or lighter. This composition may crystallise, unmix or lose nitrogen when it is really melted.", "check_against_measurements": "None of these values has been checked against measurements.", "atoms_in_the_cell": {"N": 5, "O": 47, "Sc": 7, "Si": 22}, "shows_crystalline_order": false, "formation_energy_ev_per_atom": -2.853, "r2scan_gap_ev": 2.945, "hse06_gap_ev": 4.214, "relaxation": {"converged": true, "steps": 9, "energy_change_ev": -0.179, "largest_force_left_ev_per_angstrom": 0.044}, "structure_from_the_learned_potential": {"cubic_cell_side_angstrom": 10.391, "positions_angstrom": {"N": [[4.418, 5.382, 2.269], [6.565, 5.776, 0.644], [5.843, 0.175, 7.484], [2.621, 2.681, 5.088], [4.058, 2.404, 2.502]], "O": [[2.32, 6.881, 1.641], [1.022, 1.652, 10.046], [6.531, 3.544, 1.967], [8.417, 5.11, 2.744], [0.466, 4.396, 5.19], [9.071, 6.062, 8.548], [8.821, 8.91, 4.044], [3.858, 1.292, 10.065], [10.221, 2.018, 4.855], [1.848, 7.14, 6.346], [0.958, 9.147, 4.707], [5.004, 6.385, 5.91], [5.621, 3.52, 9.598], [4.316, 5.893, 9.196], [5.615, 8.91, 5.209], [6.582, 5.416, 8.188], [6.26, 6.814, 3.504], [5.263, 7.994, 1.379], [8.648, 0.765, 6.318], [0.501, 10.196, 7.81], [2.788, 8.546, 8.378], [0.094, 7.761, 2.513], [5.156, 0.179, 1.614], [2.468, 4.953, 6.602], [4.542, 3.298, 6.984], [8.362, 10.302, 8.664], [7.404, 9.486, 1.96], [2.228, 5.619, 4.012], [3.826, 7.557, 3.782], [8.711, 4.279, 0.218], [7.909, 1.022, 3.861], [1.006, 8.742, 0.214], [9.708, 0.284, 2.148], [0.078, 6.286, 0.366], [3.439, 10.045, 6.238], [9.835, 2.172, 8.074], [7.799, 5.931, 6.135], [4.996, 1.127, 4.935], [0.53, 4.235, 9.215], [2.143, 2.632, 7.872], [7.9, 3.3, 5.347], [7.272, 8.027, 7.848], [5.102, 3.679, 4.3], [2.465, 0.372, 1.536], [1.034, 3.011, 2.827], [10.307, 6.699, 4.856], [6.307, 9.433, 9.897]], "Sc": [[2.02, 9.99, 9.601], [8.909, 5.094, 4.63], [5.009, 1.953, 8.592], [6.052, 4.553, 6.074], [3.476, 6.802, 7.65], [0.779, 1.41, 1.669], [1.758, 9.177, 6.513]], "Si": [[1.039, 2.999, 4.421], [8.467, 10.131, 2.997], [9.773, 5.232, 9.786], [8.612, 1.825, 5.093], [7.749, 6.477, 7.687], [0.875, 7.46, 1.15], [5.212, 7.444, 4.648], [6.913, 9.576, 8.389], [9.464, 0.616, 7.712], [2.924, 3.388, 6.647], [5.052, 3.814, 2.589], [3.13, 6.346, 2.911], [7.646, 4.642, 1.41], [5.01, 10.24, 6.006], [1.42, 5.834, 5.42], [6.07, 9.371, 1.088], [5.697, 5.141, 9.597], [0.788, 2.69, 8.821], [5.685, 6.546, 1.929], [3.89, 1.119, 1.324], [10.279, 8.181, 4.042], [4.096, 2.272, 4.259]]}}, "structure_relaxed_by_dft": {"cubic_cell_side_angstrom": 10.391, "positions_angstrom": {"N": [[4.451, 5.401, 2.253], [6.615, 5.777, 0.641], [5.873, 0.181, 7.482], [2.62, 2.672, 5.092], [4.07, 2.408, 2.51]], "O": [[2.318, 6.9, 1.616], [0.996, 1.63, 10.031], [6.549, 3.556, 1.996], [8.464, 5.096, 2.758], [0.478, 4.397, 5.158], [9.052, 6.04, 8.565], [8.804, 8.9, 4.085], [3.874, 1.324, 10.078], [10.221, 2.012, 4.807], [1.954, 7.161, 6.268], [0.947, 9.165, 4.688], [5.048, 6.338, 5.811], [5.671, 3.511, 9.621], [4.332, 5.88, 9.245], [5.581, 8.9, 5.238], [6.571, 5.397, 8.176], [6.301, 6.887, 3.444], [5.259, 7.988, 1.297], [8.654, 0.768, 6.302], [0.519, 10.219, 7.78], [2.701, 8.511, 8.413], [0.053, 7.721, 2.53], [5.124, 0.166, 1.636], [2.432, 4.944, 6.617], [4.513, 3.303, 7.005], [8.408, 10.278, 8.649], [7.386, 9.463, 1.986], [2.249, 5.619, 3.983], [3.849, 7.58, 3.732], [8.734, 4.24, 0.247], [7.886, 1.016, 3.867], [0.933, 8.751, 0.248], [9.714, 0.249, 2.205], [0.075, 6.27, 0.367], [3.443, 10.112, 6.318], [9.819, 2.183, 8.06], [7.789, 5.933, 6.147], [5.005, 1.124, 4.937], [0.528, 4.23, 9.21], [2.114, 2.617, 7.863], [7.927, 3.316, 5.322], [7.267, 8.012, 7.883], [5.098, 3.69, 4.308], [2.452, 0.372, 1.542], [1.083, 2.98, 2.796], [10.323, 6.703, 4.892], [6.33, 9.514, 9.899]], "Sc": [[1.902, 9.964, 9.581], [8.928, 5.102, 4.645], [5.017, 1.957, 8.626], [6.033, 4.593, 6.068], [3.342, 6.784, 7.776], [0.753, 1.388, 1.669], [1.769, 9.198, 6.466]], "Si": [[1.048, 2.996, 4.386], [8.447, 10.11, 3.026], [9.763, 5.211, 9.797], [8.614, 1.828, 5.073], [7.736, 6.468, 7.703], [0.849, 7.448, 1.17], [5.232, 7.456, 4.596], [6.943, 9.587, 8.389], [9.477, 0.626, 7.688], [2.9, 3.381, 6.653], [5.059, 3.823, 2.594], [3.148, 6.364, 2.883], [7.672, 4.64, 1.431], [5.015, 10.247, 6.028], [1.451, 5.848, 5.391], [6.062, 9.385, 1.089], [5.712, 5.132, 9.609], [0.769, 2.675, 8.822], [5.712, 6.567, 1.892], [3.869, 1.117, 1.327], [10.264, 8.185, 4.06], [4.108, 2.276, 4.262]]}}, "run_times": ["a learned potential's quench at 7 K/ps in LAMMPS, 4 melts to a run, 4 runs (399 to 401 atoms): 4,049 to 4,135 s each on 4 vCPUs (AMD EPYC).", "a learned potential's quench of 6 small cells in LAMMPS (79 atoms): 189 s on 4 vCPUs (AMD EPYC).", "r²SCAN relaxation, 6 runs (79 to 81 atoms): 19 to 104 s each on 16 vCPUs (AMD EPYC, Intel Xeon).", "r²SCAN single point, 6 runs (79 to 81 atoms): 6 to 16 s each on 16 vCPUs (AMD EPYC, Intel Xeon).", "HSE06 single point, 6 runs (79 to 81 atoms): 16 to 50 s each on 16 vCPUs (AMD EPYC, Intel Xeon)."]}